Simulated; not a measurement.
{"material": "Ti2Rh", "structure_type": "space group I4/mmm", "space_group": "I4/mmm (139)", "method": "Plane-wave PAW DFT in our DFT code, on a perfect, fully ordered crystal. r²SCAN, PBEsol and RPBE each relaxed it at 0 K within its space group, and searched its primitive cell for a lower electronic or magnetic state. Each keeps its own lattice. The main method is r²SCAN, whose lattice and moments any further method takes, with no such search. Spin–orbit coupling is left out unless it's named. The values are thermal means at 295 K over the interpolated bands' Fermi surface, of both spins. ρλ is the resistivity times the mean free path if every state has the same path, and at equal specularity and reflection a lower one usually means that walls and grain boundaries cost less. Its mean is that of the mean conductivity. The ballistic conductance is per area of the named plane. Sheets are counted in the double-zone scheme where the space group sticks bands together. These values have no lab check of their own.", "conventional_cell_by_method": {"r²SCAN": {"a_A": 3.0495, "c_A": 9.8109}, "PBEsol": {"a_A": 3.0332, "c_A": 9.6863}, "RPBE": {"a_A": 3.091, "c_A": 9.9307}}, "primitive_cell_in_r²SCAN": {"vectors_A": [[-1.5248, 1.5248, 4.9054], [1.5248, -1.5248, 4.9054], [1.5248, 1.5248, -4.9054]], "fractional_sites": [["Ti", 0.3384, 0.3384, 0.0], ["Ti", 0.6616, 0.6616, 0.0], ["Rh", 0.0, 0.0, 0.0]]}, "by_method": {"r²SCAN": {"rho_lambda_1e-16_ohm_m2": {"along a": 12.9, "along c": 22.0, "mean": 15.0}, "ballistic_conductance_1e15_S_m2": {"(001)": 0.404, "(100)": 0.584, "(110)": 0.508, "(101)": 0.564, "(111)": 0.511, "mean over all planes": 0.501}, "area_of_both_spins_per_A2": 20.4, "mean_speed_1e5_m_s": 4.89, "states_per_eV_and_atom": 0.397}, "PBEsol": {"rho_lambda_1e-16_ohm_m2": {"along a": 12.5, "along c": 20.4, "mean": 14.3}, "ballistic_conductance_1e15_S_m2": {"(001)": 0.435, "(100)": 0.607, "(110)": 0.531, "(101)": 0.586, "(111)": 0.535, "mean over all planes": 0.524}, "area_of_both_spins_per_A2": 21.4, "mean_speed_1e5_m_s": 4.77, "states_per_eV_and_atom": 0.42}, "RPBE": {"rho_lambda_1e-16_ohm_m2": {"along a": 13.2, "along c": 21.8, "mean": 15.2}, "ballistic_conductance_1e15_S_m2": {"(001)": 0.404, "(100)": 0.571, "(110)": 0.497, "(101)": 0.552, "(111)": 0.501, "mean over all planes": 0.492}, "area_of_both_spins_per_A2": 20.1, "mean_speed_1e5_m_s": 4.41, "states_per_eV_and_atom": 0.456}, "r²SCAN with spin–orbit coupling": {"rho_lambda_1e-16_ohm_m2": {"along a": 12.9, "along c": 22.2, "mean": 15.0}, "ballistic_conductance_1e15_S_m2": {"(001)": 0.402, "(100)": 0.583, "(110)": 0.507, "(101)": 0.563, "(111)": 0.51, "mean over all planes": 0.5}, "area_of_both_spins_per_A2": 20.4, "mean_speed_1e5_m_s": 4.88, "states_per_eV_and_atom": 0.396}, "LAK": {"rho_lambda_1e-16_ohm_m2": {"along a": 13.2, "along c": 23.1, "mean": 15.4}, "ballistic_conductance_1e15_S_m2": {"(001)": 0.387, "(100)": 0.572, "(110)": 0.496, "(101)": 0.552, "(111)": 0.499, "mean over all planes": 0.488}, "area_of_both_spins_per_A2": 19.9, "mean_speed_1e5_m_s": 4.98, "states_per_eV_and_atom": 0.378}, "TASK": {"rho_lambda_1e-16_ohm_m2": {"along a": 12.8, "along c": 22.1, "mean": 14.9}, "ballistic_conductance_1e15_S_m2": {"(001)": 0.403, "(100)": 0.588, "(110)": 0.512, "(101)": 0.568, "(111)": 0.514, "mean over all planes": 0.504}, "area_of_both_spins_per_A2": 20.5, "mean_speed_1e5_m_s": 5.21, "states_per_eV_and_atom": 0.375}, "HSE06": {"rho_lambda_1e-16_ohm_m2": {"along a": 13.1, "along c": 25.0, "mean": 15.6}, "ballistic_conductance_1e15_S_m2": {"(001)": 0.367, "(100)": 0.569, "(110)": 0.493, "(101)": 0.549, "(111)": 0.495, "mean over all planes": 0.48}, "area_of_both_spins_per_A2": 19.6, "mean_speed_1e5_m_s": 5.85, "states_per_eV_and_atom": 0.317}}, "no_result": {"r²SCAN in VASP": "It stopped with an error."}, "mean_rho_lambda": {"range_across_methods_as_percent_of_their_mean": 8.6, "over_copper's_in_the_same_functional": {"r²SCAN": 2.28, "PBEsol": 2.2, "RPBE": 2.2, "r²SCAN with spin–orbit coupling": 2.28, "LAK": 2.33, "TASK": 2.27, "HSE06": 2.37}}, "sheets_in_r²SCAN_at_0_K_with_at_least_1_percent_of_the_area": [{"copies": 1, "form": "open", "percent_of_the_area": 81.0, "mean_speed_1e5_m_s": 4.78}, {"copies": 1, "form": "open", "percent_of_the_area": 19.0, "mean_speed_1e5_m_s": 5.33}], "percent_of_the_projected_states_within_0.1_eV_of_the_Fermi_level_in_r²SCAN": {"Ti s": 4, "Ti p": 7, "Ti d": 69, "Rh s": 3, "Rh p": 4, "Rh d": 13}, "run_times": ["r²SCAN relaxation of the crystal, with a search for lower electronic states, in our DFT code (3 atoms): 268 s on 32 vCPUs (AMD EPYC 9755).", "PBEsol relaxation of the crystal, with a search for lower electronic states, in our DFT code (3 atoms): 344 s on 32 vCPUs (Intel Xeon).", "RPBE relaxation of the crystal, with a search for lower electronic states, in our DFT code (3 atoms): 282 s on 32 vCPUs (AMD EPYC 9755).", "r²SCAN Fermi surface, in our DFT code (3 atoms): 24 s on 16 vCPUs (AMD EPYC).", "PBEsol Fermi surface, in our DFT code (3 atoms): 20 s on 16 vCPUs (Intel Xeon 6975P-C).", "RPBE Fermi surface, in our DFT code (3 atoms): 16 s on 16 vCPUs (Intel Xeon).", "r²SCAN with spin–orbit coupling Fermi surface, in our DFT code (3 atoms): 73 s on 16 vCPUs (Intel Xeon Platinum 8375C).", "LAK Fermi surface, in our DFT code (3 atoms): 22 s on 16 vCPUs (Intel Xeon).", "TASK Fermi surface, in our DFT code (3 atoms): 27 s on 16 vCPUs (Intel Xeon 6975P-C).", "HSE06 Fermi surface, in our DFT code (3 atoms): 63 s on 16 vCPUs (AMD EPYC 9755)."]}